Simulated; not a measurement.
{"formula": "Ag3TaSe3S", "space_group": "R3m", "property": "a calculation that gave no result", "of": {"calculation": "a switching path"}, "method": {"name": "a switching path, for the crystal as relaxed in r²SCAN+rVV10", "program": "The DFT code for the ground state"}, "notes": ["The remaining notes are on the crystal's structure and ground state.", "r²SCAN+rVV10 puts Cu's and Ag's filled d levels too high, so such a compound's gap is typically 0.6 to 1.1 eV too narrow, and can close."], "structure": {"cell": {"a": 8.52, "c": 10.894}, "sites": [["Ag", "9b", 0.1667, 0.8333, 0], ["Ta", "3a", 0, 0, 0.1669], ["Se", "9b", 0.1588, 0.8412, 0.2408], ["S", "3a", 0, 0, 0.9541]], "relaxed_in": "r²SCAN+rVV10", "starting_structure": "a guess, made by putting other elements into another crystal's structure, and relaxing or resizing it with learned potentials"}, "ground_state": {"method": "r²SCAN+rVV10", "program": "dft", "energy_above_hull_meV_per_atom": 37, "magnetic_order": "none"}, "notes_on_the_results": {"notes": ["The polarisation would be the change from a reference, a non-polar structure halfway to the reversed crystal, and each one that DFT was given couldn't be relaxed, or changed too far as it relaxed. The search found only far references, which take a large shear, or a shift of over 1.2 Å for some atom or 0.56 Å as a root mean square. A real crystal may well not switch by so long a route."]}, "run_times": {"this_calculation": ["r²SCAN+rVV10 relaxation, 2 runs (8 atoms): 16 s (48 k-points, 23 steps) and 25 s (240 k-points, 6 steps) on 16 vCPUs.", "r²SCAN+rVV10 single point (8 atoms, 540 k-points): 17 s on 16 vCPUs (AMD EPYC).", "Together these used 15 vCPU-minutes."]}}